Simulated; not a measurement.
{"formula": "RbCmCl4", "space_group": "P-1", "property": "magnetic ground state among collinear orders", "method": {"name": "r²SCAN+rVV10", "program": "dft", "known_error": "On compounds of Ce, Yb and the actinides in our tests, it told rightly whether a magnet has a net moment or is an antiferromagnet in 29 of 41, and gave moments to 30 of 43 that have no magnetic order."}, "notes": ["The moments are spins alone, and a site's is that within a sphere whose radius is about 0.4 of its atom's shortest bond.", "The values with spin–orbit coupling rest on a further run, with no atom moved and the spins started along c. All the others leave it out.", "Rough estimates, from structures that learned potentials relaxed, put some other structures of this formula higher, and DFT didn't calculate them.", "Nearly all the compounds of Cm from which the hull is built are copies of like elements' compounds, so a missing competing phase is likelier than usual.", "The gap of a halide in r²SCAN+rVV10 is typically 25 to 35% too narrow, by our tests.", "With spin–orbit coupling a gap in r²SCAN+rVV10 is usually too narrow, so it needn't be nearer the real one than the gap without."], "caution": "Some of these results are doubtful; see the notes after them.", "structure": {"cell": {"a": 6.454, "b": 6.811, "c": 8.01, "alpha": 90, "beta": 93.73, "gamma": 98.89}, "sites": [["Rb", "2i", 0.2268, 0.2791, 0.0426], ["Cm", "2i", 0.1987, 0.7931, 0.4432], ["Cl", "2i", 0.0916, -0.0007, 0.7159], ["Cl", "2i", 0.1096, 0.5094, 0.6919], ["Cl", "2i", 0.3275, 0.764, 0.1325], ["Cl", "2i", 0.4076, 0.2047, 0.4172]], "relaxed_in": "r²SCAN+rVV10", "starting_structure": "a guess, made by putting other elements into another crystal's structure, with its cell estimated from like compounds, by learned potentials and a fit to DFT's volumes"}, "values": {"magnetic_order": "antiferromagnetic", "kind_of_order_is_decided_in_this_method": true, "net_moment_μB_per_formula_unit": 0.0, "site_moments_μB": {"Cm": [6.68, -6.68]}, "with_spin_orbit": {"sizes_of_spin_moments_μB": {"Cm": 6.51}}, "without_it_on_the_same_k_points": {"sizes_of_spin_moments_μB": {"Cm": 6.68}}, "list_of_orders": [{"order": "spins opposed in all of the Cm–Cm pairs at 4.23 Å, all at 4.48 Å, none at 4.53 Å and all at 8.01 Å", "energy_meV_per_magnetic_atom": -3.3}, {"order": "spins opposed in all of the Cm–Cm pairs at 4.23 Å, all at 4.48 Å, none at 4.53 Å and none at 8.01 Å", "energy_meV_per_magnetic_atom": -3.3}, {"order": "the ground state's order (spins opposed in all of the Cm–Cm pairs at 4.23 Å, all at 4.48 Å, all at 4.53 Å and none at 8.01 Å)", "energy_meV_per_magnetic_atom": -3.3}, {"order": "spins opposed in all of the Cm–Cm pairs at 4.23 Å, all at 4.48 Å, all at 4.53 Å and all at 8.01 Å", "energy_meV_per_magnetic_atom": -3.3}, {"order": "parallel spins", "energy_meV_per_magnetic_atom": 0}]}, "ground_state": {"method": "r²SCAN+rVV10", "program": "dft", "energy_above_hull_meV_per_atom": 22}, "notes_on_the_results": {"notes": ["By their coarse meshes of k-points, the list's energies can be several meV off.", "Spins are opposed in all of the Cm–Cm pairs at 4.23 Å and in all at 4.48 Å. The spins form alternating (010) layers, 2.8 to 3.9 Å apart.", "This is the lowest state found from 21 collinear starts. The list's distances and energies, per Cm, are from rougher runs with fewer k-points, on the structure relaxed from parallel spins. With the full k-points, and relaxed only where that promised a gain, this state lies 3.3 meV per Cm below parallel spins. Relaxing this order promised next to no gain, so its structure is the one to which the parallel start relaxed. The list leaves out further states, from −2.6 up."]}}